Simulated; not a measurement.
{"formula": "K2PtTe3O12", "space_group": "R-3m", "property": "orbital make-up of the electronic states", "method": {"name": "r²SCAN, with Löwdin's projections of the states", "program": "our DFT code", "known_error": "In our tests on 61 crystals, our DFT code and VASP agreed within 0.05 eV on a centre and 1 point on a share nine times in ten, but another choice of orbitals often changes a share by 10 to 60% of itself, and typically moves a centre by 0.1 eV, or by 0.3 for an early metal's d and 0.7 for a metal's p."}, "notes": ["Our DFT code projects the states on free atoms' orbitals, made orthogonal by Löwdin's method, and our own script averages over energy, so counts and shares are approximate.", "A shell's centre is the mean energy of the middle 80% of its filled states, over all its element's atoms, and its marks are the means around their 10% and 90% points. Its count includes its share of the bonds, so a formally empty shell has one too.", "What a shell has below the lowest energy that is counted, as in the 2s bands of N, O and F, is left out, so its count can be short.", "Energies are from the valence-band top, and states are counted down to −12 eV, or −17 for K 3p and Te 5s. A shell may have gaps between its marks, so its centre is a mean and needn't be a level. Weight in a distant band can pull a mark far out, and the centre too.", "The shares of the highest filled and the lowest empty state are means over any states that are degenerate with them. Those within 0.3 eV can differ, since a flatter band nearby can outweigh that state.", "The rest of the states lies in shells that aren't named, such as most elements' outer s, or in no orbital, as between the atoms. Most metals' empty p shells aren't projected on, so their neighbours' counts and shares take in part of that weight.", "These states are calculated without spin–orbit coupling, which would split Pt 5d and Te 5p.", "The remaining notes are on the crystal's structure and ground state.", "In our tests on compounds of Rh, Ir, Pd, Pt or Au with oxygen or a halogen, the gap in r²SCAN was typically 30 to 50% narrower than HSE06's, which may itself be too wide.", "With spin–orbit coupling a gap in r²SCAN is usually too narrow, so it needn't be nearer the real one than the gap without."], "values": {"filled_shells": {"K 3p": {"electrons_per_atom": 6.0, "centre_eV": -12.25, "lower_mark_eV": -12.3, "upper_mark_eV": -12.2}, "Pt 5d": {"electrons_per_atom": 7.5, "centre_eV": -3.66, "lower_mark_eV": -7.0, "upper_mark_eV": -0.3}, "Te 5s": {"electrons_per_atom": 0.7, "centre_eV": -10.73, "lower_mark_eV": -12.2, "upper_mark_eV": -5.4}, "Te 5p": {"electrons_per_atom": 1.2, "centre_eV": -6.67, "lower_mark_eV": -9.1, "upper_mark_eV": -3.3}, "O 2p": {"electrons_per_atom": 5.0, "centre_eV": -3.42, "lower_mark_eV": -7.2, "upper_mark_eV": -1.3}}, "shares_within_0.3_eV_of_the_valence_band_top_percent": {"O 2p": 63, "Pt 5d": 35, "the rest": 2}, "shares_within_0.3_eV_of_the_conduction_band_bottom_percent": {"O 2p": 42, "Te 5s": 25, "Pt 5d": 10, "Te 5p": 1, "the rest": 22}, "shares_of_the_highest_filled_state_percent": {"O 2p": 65, "Pt 5d": 34, "the rest": 2}, "shares_of_the_lowest_empty_state_percent": {"O 2p": 40, "Te 5s": 25, "Pt 5d": 6, "the rest": 29}}, "structure": {"cell": {"a": 7.224, "c": 16.973}, "sites": [["K", "6c", 0, 0, 0.3719], ["Pt", "3a", 0, 0, 0], ["Te", "9d", 0.5, 0, 0.5], ["O", "18h", 0.1311, 0.8689, 0.1889], ["O", "18h", 0.1395, 0.8605, 0.9428]], "relaxed_in": "r²SCAN", "starting_structure": "a guess, made by putting other elements into another crystal's structure, and relaxing or resizing it with learned potentials"}, "ground_state": {"method": "r²SCAN", "program": "our DFT code", "energy_above_hull_meV_per_atom": 0, "magnetic_order": "none"}, "notes_on_the_results": {"notes": ["The highest energy at which K 3p holds most of the states is −12.13 eV, with no empty range between that and the next filled states."]}, "run_times": {"this_property": ["Our DFT code, r²SCAN single point with density of states (18 atoms, 5×5×5 k-mesh, 10×10×10 k-mesh for the density of states): 22 s on 16 vCPUs (Intel Xeon)."]}}